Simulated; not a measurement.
{"formula": "SrTi2F10", "space_group": "C2/c", "property": "band gap", "method": {"name": "HSE06, without phonons or spin–orbit coupling, but for the values that name the coupling", "program": "dft", "known_error": "We have no test on such crystals, and in our tests on other compounds of early transition metals HSE06 was usually wider than the measured gap, mostly an edge of absorption, by 0.4 to 1.0 eV."}, "notes": ["HSE06's band edges were sought on its k-mesh, at points where the ground state's bands lie at or near their edges, and where its own levels pointed to a narrower gap. So a place that symmetry doesn't fix is usually taken from those bands, and is only rough.", "Coordinates of k are in the reciprocal axes of the conventional cell."], "structure": {"cell": {"a": 5.72, "b": 14.592, "c": 8.345, "beta": 106.57}, "sites": [["Sr", "4e", 0, 0.0758, 0.25], ["Ti", "8f", 0.1912, 0.3472, 0.0965], ["F", "4e", 0, 0.3029, 0.25], ["F", "4e", 0, 0.8039, 0.25], ["F", "8f", 0.1021, 0.3632, 0.5592], ["F", "8f", 0.1487, 0.2088, 0.0736], ["F", "8f", 0.1808, 0.057, 1.0025], ["F", "8f", 0.2281, 0.44, 0.2503]], "relaxed_in": "r²SCAN", "starting_structure": "a guess, made by putting other elements into a known structure and scaling its cell"}, "values": {"band_gap_eV": 6.1, "gap_type": "indirect", "valence_top_at": "near k = (0.5, 0, −0.27)", "conduction_bottom_at": "Γ", "least_direct_gap_eV": 6.14, "least_direct_gap_at": "Γ", "band_gap_with_spin_orbit_eV": 6.1}, "ground_state": {"method": "r²SCAN", "program": "dft", "energy_above_hull_meV_per_atom": 20, "band_gap_eV": 4.46, "magnetic_order": "none"}, "notes_on_the_results": {"notes": ["Spin–orbit coupling doesn't change the gap in r²SCAN on this structure, and so is taken not to change HSE06's."]}, "run_times": {"this_property": ["HSE06 single point with band energies (26 atoms, 20 k-points, bands at 4 k-points): 26 s on 16 vCPUs (AMD EPYC).", "r²SCAN+SOC single point with band energies (26 atoms, 40 k-points, with a search for the band edges over many further k-points): 25 s on 16 vCPUs (AMD EPYC).", "Together these used 14 vCPU-minutes.", "Of these, the runs added for a study of the band edges with spin–orbit coupling (methods run: r²SCAN+SOC) used 6.7 vCPU-minutes.", "A calculation may also rest on runs that weren't added for it."]}}